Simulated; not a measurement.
{"material": "I-4 Cu₂ZnGeTe₄(100) on Cmcm CaPtO₃(011)", "family": "junctions of semiconductors and insulators", "design": {"substrate": "CaPtO3", "film": "Cu2ZnGeTe4", "fit": 1}, "method": "One abrupt interface between two stoichiometric slabs in vacuum, at 0 K, with the film strained to the substrate. Indices are on the axes of each space group's standard setting. Each crystal was relaxed beforehand in r²SCAN+rVV10 in VASP. The learned potential PET-MAD ranked its faces and endings, and with D3 chose the arrangement, and but for magnetic metals and some other magnets set the film's thinning and inner displacements and each slab's far face, which DFT holds as they are. r²SCAN+rVV10 in our DFT code (PAW, 480 eV, dipole correction) relaxed up to 6 Å on each side of the interface, and the same atoms of each slab alone, for up to three pairs of endings. The values are those of the pair with the highest work of separation less the cost of its two cuts, which is the potential's less what the bare slabs gain in DFT. Band edges are those of the unstrained bulk crystals in HSE06, plus any spin–orbit shift from r²SCAN in VASP, lined up by the atoms' potentials in each slab's middle, and followed to the interface along any field there.", "check_against_measurements": {"summary": "The valence offsets were compared with published measurements on 103 pairs, whatever face was measured, and the conduction offsets on 40, many of them derived from measured gaps. They were 0.91 and 0.93 eV off (root mean square). Half of the valence offsets were within 0.38 eV, but 19 missed by over 1 eV, and the worst by 3.9 eV. Sorted afterwards, those with a face that is said to be made neutral by a partly filled plane, or with a warning of a field, did no better than predicting no change, and those with a gap of over 6 eV were about 1.2 eV off. The work and the dipole are unchecked. About a fifth of the library was added after this comparison: most of its magnets, ordered alloys and semimetals, every crystal of over 24 atoms, and those with Pr, Nd or a noble gas.", "properties": {"valence offset": {"bar": "missed, with a mean error in a change of 0.92 eV, against a bar of 0.35 and 1.76 for predicting no change", "least_change_taken_as_resolved": "0.95 eV"}, "conduction offset": {"bar": "missed, with a mean error in a change of 0.70 eV, against a bar of 0.35 and 1.42 for predicting no change", "least_change_taken_as_resolved": "0.95 eV"}}}, "warnings": ["Spin–orbit coupling may close or invert Cu₂ZnGeTe₄'s gap, which these edges don't allow for, so they may be out by a few tenths of an eV.", "Nothing tests how far the two crystals would react in time, or whether this interface could be grown. Other faces, endings or oxygen contents can give very different values."], "caution": "Some of these results are doubtful; see the notes after them.", "substrate": {"formula": "CaPtO3", "space_group": "Cmcm", "lattice_lengths_A": [3.142, 9.849, 7.357], "face": "(011)", "cells_in_the_ending": 1, "outer_planes_before_relaxing": "O₂, O at 0.6 Å, Ca₂Pt₂ at 1.0 Å, O at 1.5 Å", "on_the_relaxed_bare_face": "each element's outermost atom lies at a depth of 0.0 Å for O, 0.8 Å for Ca and 0.9 Å for Pt", "hse06_gap_eV": 3.11, "r2scan_rvv10_gap_without_spin_orbit_coupling_eV": 1.64, "spin_orbit_coupling_included": true, "bare_ionisation_energy_eV": 7.15, "bare_electron_affinity_eV": 4.04}, "film": {"formula": "Cu2ZnGeTe4", "space_group": "I-4", "lattice_lengths_A": [5.994, 5.994, 11.93], "face": "(100)", "cells_in_the_ending": 1, "outer_planes_before_relaxing": "Te₂, Cu₂ZnGe at 1.6 Å, Te₄ at 3.1 Å (the cut goes through a plane of Te₄, and leaves it partly filled, with Te₂)", "on_the_relaxed_bare_face": "each element's outermost atom lies at a depth of 0.0 Å for Te, 1.5 Å for Ge, 1.8 Å for Zn and 1.8 Å for Cu", "note": "The lattice lengths are the unstrained crystal's, and the bare levels the strained film's.", "hse06_gap_eV": 0.39, "r2scan_rvv10_gap_without_spin_orbit_coupling_eV": 0.04, "spin_orbit_coupling_included": true, "bare_ionisation_energy_eV": 5.21, "bare_electron_affinity_eV": 4.82}, "fit": "1 cell of Cu₂ZnGeTe₄(100) on 2 of CaPtO₃(011), with [010] along [100], in 77.3 Å² and 224 atoms; the film is strained by +4.8% and +3.0% in the plane and −4.9% along its normal", "values": {"valence_offset_eV": 1.8, "conduction_offset_eV": -0.91, "work_of_separation_J_per_m2": 1.46, "shortest_distance_across_A": 1.94, "interface_dipole_eV": -0.13, "alignment": "straddling (type I), with the lower conduction edge in Cu₂ZnGeTe₄ and the higher valence edge in Cu₂ZnGeTe₄"}, "standard_errors": {}, "definitions": {"valence_offset_eV": "The film's valence edge less the substrate's.", "conduction_offset_eV": "The film's conduction edge less the substrate's.", "work_of_separation_J_per_m2": "The energy to part the interface into two relaxed slabs, with the film still strained.", "shortest_distance_across_A": "The shortest distance between an atom of the substrate and one of the film.", "interface_dipole_eV": "How far joining raises the film's levels against the substrate's, from where a common vacuum level puts them."}, "search": ["the learned potential PET-MAD, with D3's dispersion, relaxed 32 placings of 2 pairs of endings, and has a work of separation of 1.40 J/m² for this one", "CaPtO₃ ends, before relaxing and in one cell of its face, in O₂, O at 0.6 Å, Ca₂Pt₂ at 1.0 Å, O at 1.5 Å", "Cu₂ZnGeTe₄ ends, before relaxing and in one cell of its face, in Te₂, Cu₂ZnGe at 1.6 Å, Te₄ at 3.1 Å (the cut goes through a plane of Te₄, and leaves it partly filled, with Te₂)"], "other_endings": ["in the same DFT with Cu₂ZnGeTe₄ ending in another arrangement of the same planes, which ranks 0.13 J/m² behind: valence offset +1.55 eV, conduction offset −1.17 eV, dipole −0.85 eV and work of separation 1.34 J/m², with a bare ionisation energy of 4.75 eV for Cu₂ZnGeTe₄ and Cu–O nearest across (its joined cell's furthest atom, of Te, moved 2.04 Å; less sure, for next to no gap in the joined cell, states deep in a bare slab's gap and a rearranged joined cell)"], "bonding": "shortest distance across 1.94 Å (Cu–O, the film's atom first); contacts within 1.17 times their covalent radii and 0.7 Å of both atoms' shortest: Cu–O 1.3 per nm² at 1.94 Å, Zn–O 3.9 per nm² at 1.96–2.18 Å, Te–Pt 2.6 per nm² at 2.56–2.59 Å", "structure": {"cell_A": [[6.284, 0.0, 0.0], [0.0, 12.293, 0.0], [0.0, 0.0, 60.48]], "symbols": "O O O Ca Pt Pt Ca O O O O O O Ca Pt Pt Ca O O O O O O Ca Pt Pt Ca O O O O O O Ca Pt Pt Ca O O O O O O Ca Pt Pt Ca O O O O O O Ca Pt Pt Ca O O O O O O Ca Pt Pt Ca O O O O O O Ca Pt Pt Ca O O O O O O Ca Pt Pt Ca O O O O O O Ca Pt Pt Ca O O O O O O Ca Pt Pt Ca O O O O O O Ca Pt Pt Ca O O O O O O Ca Pt Pt Ca O O O O O O Ca Pt Pt Ca O O O O O O Ca Pt Pt Ca O O O O O O Ca Pt Pt Ca O O O Te Te Cu Cu Zn Ge Te Te Te Te Cu Cu Zn Ge Te Te Te Te Cu Cu Zn Ge Te Te Te Te Cu Cu Zn Ge Te Te Te Te Cu Cu Zn Ge Te Te Te Te Cu Cu Zn Ge Te Te Te Te Cu Cu Zn Ge Te Te Te Te Cu Cu Zn Ge Te Te", "substrate_atoms": 160, "positions_from_the_learned_potential_A": [[1.57, 2.18, 7.0], [6.28, 4.69, 6.94], [6.28, 7.94, 7.39], [1.57, 0.0, 8.07], [0.0, 3.03, 7.93], [1.57, 9.11, 7.88], [1.57, 5.94, 7.83], [6.28, 10.44, 8.16], [6.28, 1.27, 8.96], [1.57, 3.84, 9.0], [0.0, 6.23, 9.84], [1.57, 8.82, 9.87], [1.57, 11.92, 10.43], [3.14, 3.97, 10.85], [1.57, 7.05, 10.85], [6.28, 0.86, 10.9], [0.0, 10.12, 10.93], [1.57, 2.08, 11.37], [1.57, 5.31, 11.86], [0.0, 7.87, 11.89], [1.57, 10.2, 12.79], [3.14, 0.47, 12.85], [3.14, 3.63, 13.35], [1.57, 7.92, 13.82], [0.0, 11.01, 13.83], [1.57, 4.86, 13.83], [1.57, 1.8, 13.84], [0.0, 6.09, 14.31], [0.0, 9.25, 14.82], [1.57, 11.82, 14.87], [3.14, 1.85, 15.74], [1.57, 4.41, 15.79], [1.57, 7.58, 16.3], [3.14, 11.87, 16.77], [1.57, 2.66, 16.78], [0.0, 8.81, 16.78], [0.0, 5.74, 16.79], [1.57, 10.03, 17.26], [1.57, 0.9, 17.76], [0.0, 3.47, 17.82], [1.57, 5.79, 18.69], [0.0, 8.36, 18.74], [0.0, 11.52, 19.24], [1.57, 3.52, 19.72], [0.0, 6.6, 19.73], [1.57, 0.46, 19.73], [1.57, 9.69, 19.73], [0.0, 1.68, 20.21], [0.0, 4.85, 20.71], [1.57, 7.41, 20.76], [0.0, 9.74, 21.63], [1.57, 0.01, 21.69], [1.57, 3.18, 22.19], [3.14, 7.47, 22.67], [1.57, 10.55, 22.67], [0.0, 4.4, 22.67], [0.0, 1.34, 22.68], [1.57, 5.63, 23.15], [1.57, 8.79, 23.66], [0.0, 11.36, 23.71], [1.57, 1.41, 24.58], [0.0, 3.98, 24.64], [0.0, 7.16, 25.14], [1.56, 11.46, 25.58], [0.0, 2.23, 25.63], [1.58, 8.38, 25.61], [1.57, 5.3, 25.62], [0.0, 9.61, 26.07], [6.28, 0.48, 26.61], [1.57, 3.05, 26.64], [0.02, 5.36, 27.56], [1.6, 7.93, 27.59], [1.57, 11.08, 28.23], [3.14, 3.15, 28.43], [1.6, 6.16, 28.58], [6.24, 0.03, 28.61], [0.01, 9.23, 28.36], [1.5, 1.34, 28.98], [1.67, 4.45, 29.67], [3.16, 6.9, 29.69], [4.71, 2.18, 7.0], [3.14, 4.69, 6.94], [3.14, 7.94, 7.39], [4.71, 0.0, 8.07], [3.14, 3.03, 7.93], [4.71, 9.11, 7.88], [4.71, 5.94, 7.83], [3.14, 10.44, 8.16], [3.14, 1.27, 8.96], [4.71, 3.84, 9.0], [3.14, 6.23, 9.84], [4.71, 8.82, 9.87], [4.71, 11.92, 10.43], [6.28, 3.97, 10.85], [4.71, 7.05, 10.85], [3.14, 0.86, 10.9], [3.14, 10.12, 10.93], [4.71, 2.08, 11.37], [4.71, 5.31, 11.86], [3.14, 7.87, 11.89], [4.71, 10.2, 12.79], [6.28, 0.47, 12.85], [6.28, 3.63, 13.35], [4.71, 7.92, 13.82], [3.14, 11.01, 13.83], [4.71, 4.86, 13.83], [4.71, 1.8, 13.84], [3.14, 6.09, 14.31], [3.14, 9.25, 14.82], [4.71, 11.82, 14.87], [6.28, 1.85, 15.74], [4.71, 4.41, 15.79], [4.71, 7.58, 16.3], [6.28, 11.87, 16.77], [4.71, 2.66, 16.78], [3.14, 8.81, 16.78], [3.14, 5.74, 16.79], [4.71, 10.03, 17.26], [4.71, 0.9, 17.76], [3.14, 3.47, 17.82], [4.71, 5.79, 18.69], [3.14, 8.36, 18.74], [3.14, 11.52, 19.24], [4.71, 3.52, 19.72], [3.14, 6.6, 19.73], [4.71, 0.46, 19.73], [4.71, 9.69, 19.73], [3.14, 1.68, 20.21], [3.14, 4.85, 20.71], [4.71, 7.41, 20.76], [3.14, 9.74, 21.63], [4.71, 0.01, 21.69], [4.71, 3.18, 22.19], [6.28, 7.47, 22.67], [4.71, 10.55, 22.67], [3.14, 4.4, 22.67], [3.14, 1.34, 22.68], [4.71, 5.63, 23.15], [4.71, 8.79, 23.66], [3.14, 11.36, 23.71], [4.72, 1.41, 24.59], [3.15, 3.98, 24.64], [3.15, 7.16, 25.14], [4.71, 11.46, 25.59], [3.14, 2.22, 25.6], [4.71, 8.38, 25.61], [4.72, 5.3, 25.62], [3.14, 9.6, 26.11], [3.13, 0.44, 26.54], [4.71, 3.06, 26.63], [3.17, 5.38, 27.53], [4.69, 7.93, 27.6], [4.65, 11.08, 28.21], [6.28, 3.24, 28.7], [4.73, 6.17, 28.61], [3.1, 0.12, 28.59], [3.14, 9.26, 28.49], [4.72, 1.34, 28.93], [4.63, 4.48, 29.73], [0.05, 6.97, 29.66], [2.56, 8.25, 53.51], [5.21, 5.11, 53.54], [0.35, 4.34, 51.71], [3.87, 0.51, 50.84], [1.0, 8.89, 51.68], [3.88, 6.62, 52.02], [5.6, 2.21, 50.58], [2.28, 5.19, 50.4], [2.06, 11.2, 50.53], [5.28, 8.18, 50.31], [3.77, 9.9, 49.06], [0.7, 6.71, 49.02], [3.86, 3.59, 49.03], [0.69, 0.57, 48.98], [2.29, 8.25, 47.67], [5.36, 11.3, 47.58], [5.47, 5.16, 47.59], [2.26, 2.1, 47.49], [0.7, 3.65, 46.16], [3.85, 0.56, 46.15], [0.7, 9.76, 46.16], [3.84, 6.7, 46.16], [5.44, 2.11, 44.82], [2.22, 5.16, 44.73], [2.33, 11.3, 44.74], [5.4, 8.25, 44.64], [3.85, 9.79, 43.31], [0.7, 6.7, 43.3], [3.84, 3.61, 43.31], [0.7, 0.56, 43.31], [2.29, 8.25, 41.97], [5.36, 11.3, 41.88], [5.47, 5.16, 41.89], [2.26, 2.1, 41.79], [0.7, 3.65, 40.46], [3.85, 0.56, 40.45], [0.7, 9.76, 40.46], [3.84, 6.7, 40.46], [5.44, 2.11, 39.12], [2.22, 5.16, 39.03], [2.33, 11.3, 39.04], [5.4, 8.25, 38.94], [3.85, 9.79, 37.61], [0.7, 6.7, 37.6], [3.84, 3.61, 37.61], [0.7, 0.56, 37.61], [2.29, 8.25, 36.27], [5.36, 11.3, 36.18], [5.47, 5.16, 36.19], [2.26, 2.1, 36.09], [0.7, 3.67, 34.72], [4.09, 0.76, 34.78], [0.44, 9.44, 34.85], [3.74, 6.69, 34.66], [5.52, 2.24, 33.22], [1.99, 5.34, 33.11], [2.31, 11.16, 34.08], [5.19, 8.28, 33.05], [4.05, 10.58, 32.32], [0.37, 6.68, 31.56], [3.16, 5.1, 30.83], [1.01, 0.49, 32.5], [6.21, 11.01, 30.95], [3.28, 0.43, 31.14]], "relaxed_positions_A": [[1.57, 2.18, 7.0], [6.28, 4.69, 6.94], [6.28, 7.94, 7.39], [1.57, 0.0, 8.07], [0.0, 3.03, 7.93], [1.57, 9.11, 7.88], [1.57, 5.94, 7.83], [6.28, 10.44, 8.16], [6.28, 1.27, 8.96], [1.57, 3.84, 9.0], [0.0, 6.23, 9.84], [1.57, 8.82, 9.87], [1.57, 11.92, 10.43], [3.14, 3.97, 10.85], [1.57, 7.05, 10.85], [6.28, 0.86, 10.9], [0.0, 10.12, 10.93], [1.57, 2.08, 11.37], [1.57, 5.31, 11.86], [0.0, 7.87, 11.89], [1.57, 10.2, 12.79], [3.14, 0.47, 12.85], [3.14, 3.63, 13.35], [1.57, 7.92, 13.82], [0.0, 11.01, 13.83], [1.57, 4.86, 13.83], [1.57, 1.8, 13.84], [0.0, 6.09, 14.31], [0.0, 9.25, 14.82], [1.57, 11.82, 14.87], [3.14, 1.85, 15.74], [1.57, 4.41, 15.79], [1.57, 7.58, 16.3], [3.14, 11.87, 16.77], [1.57, 2.66, 16.78], [0.0, 8.81, 16.78], [0.0, 5.74, 16.79], [1.57, 10.03, 17.26], [1.57, 0.9, 17.76], [0.0, 3.47, 17.82], [1.57, 5.79, 18.69], [0.0, 8.36, 18.74], [0.0, 11.52, 19.24], [1.57, 3.52, 19.72], [0.0, 6.6, 19.73], [1.57, 0.46, 19.73], [1.57, 9.69, 19.73], [0.0, 1.68, 20.21], [0.0, 4.85, 20.71], [1.57, 7.41, 20.76], [0.0, 9.74, 21.63], [1.57, 0.01, 21.69], [1.57, 3.18, 22.19], [3.14, 7.47, 22.67], [1.57, 10.55, 22.67], [0.0, 4.4, 22.67], [0.0, 1.34, 22.68], [1.57, 5.63, 23.15], [1.57, 8.79, 23.66], [0.0, 11.36, 23.71], [1.58, 1.42, 24.56], [0.01, 3.98, 24.63], [0.02, 7.13, 25.15], [1.59, 11.45, 25.6], [0.02, 2.22, 25.6], [1.6, 8.35, 25.61], [1.58, 5.28, 25.63], [0.02, 9.58, 26.08], [6.32, 0.47, 26.56], [1.59, 3.03, 26.63], [0.02, 5.31, 27.56], [1.62, 7.89, 27.59], [1.64, 11.01, 28.14], [3.17, 3.05, 28.45], [1.61, 6.11, 28.59], [6.34, -0.0, 28.57], [0.05, 9.2, 28.41], [1.62, 1.25, 28.97], [1.69, 4.4, 29.65], [3.17, 6.84, 29.68], [4.71, 2.18, 7.0], [3.14, 4.69, 6.94], [3.14, 7.94, 7.39], [4.71, 0.0, 8.07], [3.14, 3.03, 7.93], [4.71, 9.11, 7.88], [4.71, 5.94, 7.83], [3.14, 10.44, 8.16], [3.14, 1.27, 8.96], [4.71, 3.84, 9.0], [3.14, 6.23, 9.84], [4.71, 8.82, 9.87], [4.71, 11.92, 10.43], [6.28, 3.97, 10.85], [4.71, 7.05, 10.85], [3.14, 0.86, 10.9], [3.14, 10.12, 10.93], [4.71, 2.08, 11.37], [4.71, 5.31, 11.86], [3.14, 7.87, 11.89], [4.71, 10.2, 12.79], [6.28, 0.47, 12.85], [6.28, 3.63, 13.35], [4.71, 7.92, 13.82], [3.14, 11.01, 13.83], [4.71, 4.86, 13.83], [4.71, 1.8, 13.84], [3.14, 6.09, 14.31], [3.14, 9.25, 14.82], [4.71, 11.82, 14.87], [6.28, 1.85, 15.74], [4.71, 4.41, 15.79], [4.71, 7.58, 16.3], [6.28, 11.87, 16.77], [4.71, 2.66, 16.78], [3.14, 8.81, 16.78], [3.14, 5.74, 16.79], [4.71, 10.03, 17.26], [4.71, 0.9, 17.76], [3.14, 3.47, 17.82], [4.71, 5.79, 18.69], [3.14, 8.36, 18.74], [3.14, 11.52, 19.24], [4.71, 3.52, 19.72], [3.14, 6.6, 19.73], [4.71, 0.46, 19.73], [4.71, 9.69, 19.73], [3.14, 1.68, 20.21], [3.14, 4.85, 20.71], [4.71, 7.41, 20.76], [3.14, 9.74, 21.63], [4.71, 0.01, 21.69], [4.71, 3.18, 22.19], [6.28, 7.47, 22.67], [4.71, 10.55, 22.67], [3.14, 4.4, 22.67], [3.14, 1.34, 22.68], [4.71, 5.63, 23.15], [4.71, 8.79, 23.66], [3.14, 11.36, 23.71], [4.73, 1.42, 24.56], [3.15, 3.99, 24.63], [3.16, 7.13, 25.14], [4.73, 11.45, 25.6], [3.16, 2.22, 25.58], [4.73, 8.35, 25.61], [4.73, 5.28, 25.64], [3.17, 9.57, 26.1], [3.16, 0.47, 26.53], [4.73, 3.03, 26.63], [3.19, 5.33, 27.54], [4.75, 7.88, 27.59], [4.77, 11.02, 28.11], [6.3, 3.17, 28.71], [4.74, 6.11, 28.61], [3.21, 0.01, 28.57], [3.19, 9.2, 28.49], [4.78, 1.26, 28.93], [4.64, 4.44, 29.74], [0.06, 6.91, 29.67], [2.2, 8.29, 53.53], [4.85, 5.15, 53.56], [-0.01, 4.38, 51.73], [3.51, 0.55, 50.86], [0.64, 8.93, 51.7], [3.52, 6.66, 52.05], [5.24, 2.25, 50.61], [1.92, 5.24, 50.43], [1.7, 11.25, 50.56], [4.92, 8.23, 50.33], [3.41, 9.94, 49.08], [0.34, 6.75, 49.05], [3.5, 3.63, 49.06], [0.33, 0.61, 49.01], [1.93, 8.3, 47.69], [5.0, 11.35, 47.6], [5.11, 5.2, 47.61], [1.9, 2.15, 47.52], [0.34, 3.69, 46.18], [3.48, 0.6, 46.18], [0.34, 9.8, 46.18], [3.48, 6.74, 46.18], [5.07, 2.15, 44.84], [1.86, 5.2, 44.75], [1.96, 11.34, 44.76], [5.04, 8.29, 44.67], [3.49, 9.83, 43.33], [0.34, 6.74, 43.33], [3.48, 3.65, 43.33], [0.34, 0.6, 43.33], [1.93, 8.3, 41.99], [5.0, 11.35, 41.9], [5.11, 5.2, 41.91], [1.9, 2.15, 41.82], [0.34, 3.69, 40.48], [3.48, 0.6, 40.48], [0.34, 9.8, 40.48], [3.48, 6.74, 40.48], [5.07, 2.15, 39.14], [1.86, 5.2, 39.05], [1.96, 11.34, 39.06], [5.04, 8.29, 38.97], [3.49, 9.83, 37.63], [0.34, 6.74, 37.63], [3.48, 3.65, 37.63], [0.34, 0.6, 37.63], [1.93, 8.3, 36.29], [5.0, 11.35, 36.2], [5.11, 5.2, 36.21], [1.9, 2.15, 36.12], [0.27, 3.63, 34.69], [3.77, 0.85, 34.87], [0.16, 9.58, 34.81], [3.41, 6.68, 34.75], [5.03, 2.24, 33.17], [1.82, 5.26, 33.11], [1.9, 11.4, 34.06], [4.98, 8.11, 33.12], [3.22, 9.8, 32.66], [0.25, 6.63, 31.58], [3.14, 5.02, 30.87], [1.05, 1.12, 32.37], [6.29, 11.31, 30.97], [3.42, -0.58, 31.05]], "largest_force_eV_per_A": 0.069}, "notes_on_the_results": {"known_limit": "Our DFT code often warns that a k-mesh, which is shifted off Γ, lacks the crystal's symmetry. For 107 bulk crystals with that warning, the HSE06 gaps were within 0.1 eV of VASP's. Its effect on the slabs is untested. ", "warnings": ["Alone, the slab of CaPtO₃ carries a field, by which its bare levels were moved 0.16 eV.", "Alone, the slab of CaPtO₃ has states deep in its gap, as a face that isn't fully reconstructed does. Its bare levels, the dipole and the work may therefore be far from a real surface's, and so may the line-up where the crystals hardly bond.", "Cu₂ZnGeTe₄'s bare levels, and so the dipole, are those of its partly filled plane, and may be far from a real surface's. So may the line-up, where the crystals hardly bond.", "The joined cell has next to no gap in r²SCAN, so the offsets depend on how the states there are filled.", "The joined cell has rearranged, moving an atom of Te in Cu₂ZnGeTe₄ by 3.2 Å, and another search could end elsewhere.", "The crystals have begun to react or mix, and the values include that. These atoms have lost at least half of their shortest bonds to their own crystal, and are bonded to the other: 1 Zn of Cu₂ZnGeTe₄ (from Te to O), 1 Te of Cu₂ZnGeTe₄ (from Cu to Pt) and 1 Te of Cu₂ZnGeTe₄ (from Zn to Pt)."]}, "run_times": ["structure search with the learned potential PET-MAD and D3 (224 atoms): 874 s on 16 vCPUs (AMD EPYC).", "r²SCAN+rVV10 potentials and edges of a bulk crystal in our DFT code, 2 runs (8 to 10 atoms): 5 to 10 s each on 16 vCPUs (AMD EPYC).", "HSE06 band edges of a bulk crystal in our DFT code, 2 runs (8 to 10 atoms): 6 to 16 s each on 16 vCPUs (AMD EPYC).", "r²SCAN+rVV10 relaxation of a slab in our DFT code, 5 runs (64 to 224 atoms): 102 to 3,481 s each on 16 vCPUs (AMD EPYC).", "r²SCAN+rVV10 single point of a slab in our DFT code, 5 runs (64 to 224 atoms): 89 to 819 s each on 16 vCPUs (AMD EPYC, Intel Xeon)."]}